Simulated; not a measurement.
{"series": "A film of wurtzite Al₀.₆₇Sc₀.₃₃N (0001), 8 cation planes thick, at the polar bulk's lattice, between two like electrodes, polarised upwards, with one added H atom in the layer of cation plane 7", "what_changes": "both electrodes", "about": "These values are gathered from the members' own records, and the series may have further members that aren't given here. A pair of members is compared in the methods that have both. The methods disagree on it if two put it in opposite orders, each by more than any stated margin, and it's otherwise too close to tell if one is within that margin. Signs are counted likewise. A percentage is null where the mean size is within the margin. Agreement between methods doesn't show that they're right.", "quantities": [{"quantity": "the energy to make the defect, in eV, against half of H₂", "methods_and_checks": ["Each is a shorted, periodic stack at 0 K, relaxed in r²SCAN+rVV10 in VASP from one domain, with interfaces that the learned potential PET-MAD proposed. The other methods are single points on that structure. The electrodes are strained onto the film, by amounts and in cells that can differ between members. An alloy is one ordered arrangement. A stack with an electrode of pure Fe, Co or Ni has collinear spin, and any other has no spin, even if it's magnetic. A defect can trade electrons with the electrodes, and a charged one is then a sheet of charge, which can cost more than a dilute one would. These energies have no measured values to be checked against. Faces of nearly the same energy can have very different barriers, and the search can miss a lower one. Between HfO₂, Hf₀.₅Zr₀.₅O₂ and ZrO₂ on one electrode, beyond the usual shift between those films, 30% of the barriers differed by over 0.25 eV (14% of their mean), and the worst by 2.5 eV, which can reverse the change on switching. So such a difference may come from the face that was found, and not from the film or electrode."], "members": [{"member": "Pt(111)", "note": "There is one in 55 Å², and the atom is 13.9 Å above the bottom cation plane. Its cell has 55 Å², with an electrode strained by up to 2%.", "r²SCAN+rVV10": 0.22, "PBEsol": 0.11, "LDA": -0.03, "RPBE": 0.43}, {"member": "Ti-ended TiN(111)", "note": "There is one in 55 Å², and the atom is 14.0 Å above the bottom cation plane. Its cell has 55 Å², with an electrode strained by up to 6%.", "r²SCAN+rVV10": 0.86, "PBEsol": 0.65, "LDA": 0.54, "RPBE": 0.93}], "agreement": {"margin": 0.05, "all methods": {"on_each_member's_sign": {"agree": 1, "disagree": 0, "too_close_to_tell": 1}, "on_each_pair's_order": {"agree": 1, "disagree": 0}}, "PBEsol against r²SCAN+rVV10": {"on_each_member's_sign": {"agree": 2, "disagree": 0}, "on_each_pair's_order": {"agree": 1, "disagree": 0}, "mean_difference": -0.16, "mean_absolute_difference_as_percent_of_the_mean_size": 29.6, "mean_absolute_difference_in_changes_between_members_as_percent_of_their_mean_size": 15.6}, "LDA against r²SCAN+rVV10": {"on_each_member's_sign": {"agree": 1, "disagree": 0, "too_close_to_tell": 1}, "on_each_pair's_order": {"agree": 1, "disagree": 0}, "mean_difference": -0.285, "mean_absolute_difference_as_percent_of_the_mean_size": 52.8, "mean_absolute_difference_in_changes_between_members_as_percent_of_their_mean_size": 10.9}, "RPBE against r²SCAN+rVV10": {"on_each_member's_sign": {"agree": 2, "disagree": 0}, "on_each_pair's_order": {"agree": 1, "disagree": 0}, "mean_difference": 0.14, "mean_absolute_difference_as_percent_of_the_mean_size": 25.9, "mean_absolute_difference_in_changes_between_members_as_percent_of_their_mean_size": 21.9}}}]}